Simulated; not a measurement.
{"material": "amorphous La₆₄Si₃₆ oxide", "family": "silicate, aluminate and oxynitride glasses", "design": {"Al": 0, "Mg": 0, "Sr": 0, "La": 64, "Y": 0, "Sc": 0, "Ta": 0, "Ti": 0, "nitrogen": 0}, "nominal_atomic_percent": {"La": 23.88, "Si": 13.43, "O": 62.69}, "method": "One small cell of this glass, which a learned potential quenched from the melt. r²SCAN in the DFT code relaxed the atoms without spin, in a cell whose volume the potential had set, and HSE06 was run on the result. A gap lies between a cell's highest filled and lowest empty levels at Γ, so tail and defect states count. The formation energy is from the elements' crystals and O₂ and N₂ molecules, with no correction. The quench is many orders of magnitude faster than any real melt's, and the glass has no hydrogen or pores, so a deposited film may be denser or lighter. This composition may crystallise or unmix when it is really melted.", "check_against_measurements": "None of these values has been checked against measurements.", "atoms_in_the_cell": {"La": 20, "O": 52, "Si": 11}, "shows_crystalline_order": false, "formation_energy_ev_per_atom": -3.483, "r2scan_gap_ev": 4.433, "hse06_gap_ev": 5.542, "relaxation": {"converged": true, "steps": 6, "energy_change_ev": -0.132, "largest_force_left_ev_per_angstrom": 0.037}, "structure_from_the_learned_potential": {"cubic_cell_side_angstrom": 10.805, "positions_angstrom": {"La": [[2.287, 0.12, 6.209], [8.766, 8.275, 8.696], [3.087, 7.665, 3.614], [5.54, 5.088, 4.337], [5.28, 1.343, 3.057], [3.834, 5.179, 10.662], [10.466, 9.82, 1.252], [7.234, 8.152, 1.937], [10.435, 5.63, 2.212], [0.335, 5.08, 8.948], [9.227, 9.956, 5.178], [10.192, 2.086, 3.53], [3.857, 9.941, 10.366], [8.957, 5.467, 5.922], [9.907, 1.751, 7.505], [1.527, 2.211, 0.428], [5.931, 10.669, 7.468], [1.776, 4.237, 5.491], [3.508, 7.185, 7.418], [6.839, 4.155, 8.823]], "O": [[7.234, 9.121, 4.36], [1.184, 0.737, 2.455], [10.065, 1.736, 0.97], [5.397, 6.094, 8.93], [0.302, 10.5, 7.836], [0.915, 6.618, 4.15], [3.302, 10.628, 3.96], [3.584, 5.917, 5.409], [7.229, 7.541, 10.299], [9.778, 4.419, 4.051], [2.156, 9.149, 2.002], [0.715, 4.613, 0.397], [0.397, 1.098, 5.456], [6.417, 10.532, 1.57], [1.937, 2.816, 9.016], [1.061, 6.283, 6.752], [9.391, 10.687, 3.088], [4.525, 3.412, 8.793], [9.952, 7.783, 5.819], [1.796, 8.577, 5.614], [7.53, 1.786, 0.215], [5.011, 8.856, 5.935], [7.301, 2.032, 7.615], [5.971, 0.103, 9.84], [6.981, 3.949, 5.947], [3.466, 3.243, 1.273], [5.27, 8.627, 8.705], [5.924, 1.443, 5.393], [1.447, 3.694, 3.026], [3.399, 5.546, 2.448], [5.404, 7.528, 3.643], [2.492, 5.982, 9.081], [1.38, 10.652, 10.309], [9.33, 3.072, 9.549], [3.865, 3.334, 3.895], [4.722, 7.618, 0.252], [6.461, 3.338, 2.726], [2.452, 9.141, 8.458], [10.618, 3.816, 6.907], [8.425, 10.056, 10.685], [8.634, 3.91, 1.208], [6.808, 6.791, 5.7], [0.054, 8.501, 9.636], [9.515, 7.766, 1.886], [8.836, 5.894, 8.252], [2.951, 2.611, 6.627], [3.559, 0.534, 1.455], [3.704, 0.844, 8.299], [8.563, 1.78, 5.388], [6.251, 4.511, 0.277], [7.271, 5.781, 2.467], [8.118, 9.967, 7.258]], "Si": [[7.151, 2.317, 5.996], [6.141, 8.121, 5.019], [0.705, 7.368, 5.6], [3.339, 2.463, 8.212], [7.123, 0.185, 0.162], [7.09, 4.39, 1.656], [8.94, 2.598, 0.233], [3.015, 3.963, 2.657], [2.523, 10.66, 2.529], [1.022, 9.667, 9.034], [5.718, 7.465, 9.757]]}}, "structure_relaxed_by_dft": {"cubic_cell_side_angstrom": 10.805, "positions_angstrom": {"La": [[2.28, 0.153, 6.191], [8.703, 8.289, 8.733], [3.094, 7.697, 3.643], [5.519, 5.093, 4.348], [5.271, 1.349, 3.036], [3.792, 5.133, 10.619], [10.473, 9.82, 1.242], [7.283, 8.13, 1.95], [10.5, 5.601, 2.234], [0.332, 5.088, 8.959], [9.19, 9.972, 5.17], [10.175, 2.081, 3.515], [3.882, 9.936, 10.361], [8.946, 5.503, 5.926], [9.864, 1.74, 7.506], [1.572, 2.207, 0.453], [5.929, 10.682, 7.438], [1.695, 4.248, 5.457], [3.521, 7.182, 7.419], [6.885, 4.175, 8.826]], "O": [[7.188, 9.15, 4.372], [1.17, 0.711, 2.489], [10.108, 1.709, 0.922], [5.375, 6.084, 8.924], [0.373, 10.538, 7.815], [0.935, 6.656, 4.122], [3.313, 10.613, 3.93], [3.567, 5.915, 5.426], [7.2, 7.476, 10.357], [9.927, 4.41, 4.146], [2.159, 9.144, 1.989], [0.778, 4.614, 0.38], [0.38, 1.109, 5.439], [6.33, 10.49, 1.545], [2.041, 2.902, 9.11], [0.982, 6.263, 6.714], [9.352, 10.688, 3.065], [4.592, 3.406, 8.706], [9.941, 7.81, 5.779], [1.782, 8.583, 5.618], [7.542, 1.746, 0.298], [4.943, 8.854, 5.89], [7.3, 2.048, 7.591], [5.994, 0.145, 9.808], [6.994, 3.97, 5.931], [3.518, 3.233, 1.296], [5.38, 8.62, 8.688], [5.929, 1.46, 5.383], [1.461, 3.677, 2.986], [3.39, 5.544, 2.461], [5.415, 7.504, 3.621], [2.483, 5.952, 9.026], [1.401, 10.662, 10.299], [9.243, 3.104, 9.572], [3.862, 3.338, 3.914], [4.643, 7.617, 0.188], [6.487, 3.316, 2.742], [2.469, 9.108, 8.5], [10.599, 3.791, 6.978], [8.385, 10.013, 10.735], [8.684, 3.853, 1.292], [6.782, 6.827, 5.711], [0.028, 8.536, 9.597], [9.545, 7.748, 1.887], [8.791, 5.892, 8.243], [2.855, 2.612, 6.646], [3.533, 0.548, 1.441], [3.694, 0.858, 8.28], [8.557, 1.802, 5.364], [6.304, 4.511, 0.302], [7.324, 5.75, 2.499], [8.112, 10.006, 7.297]], "Si": [[7.149, 2.344, 5.978], [6.102, 8.13, 5.005], [0.688, 7.38, 5.577], [3.354, 2.482, 8.202], [7.092, 0.164, 0.179], [7.128, 4.368, 1.68], [8.941, 2.575, 0.258], [3.037, 3.959, 2.661], [2.518, 10.65, 2.515], [1.038, 9.682, 9.028], [5.706, 7.443, 9.764]]}}, "run_times": ["a learned potential's quench at 7 K/ps in LAMMPS, 4 melts to a run, 4 runs (402 atoms): 2,637 to 2,974 s each on 4 vCPUs (AMD EPYC).", "a learned potential's quench of 6 small cells in LAMMPS (83 atoms): 194 s on 4 vCPUs (AMD EPYC).", "r²SCAN relaxation, 6 runs (78 to 83 atoms): 36 to 87 s each on 16 vCPUs (AMD EPYC, Intel Xeon).", "r²SCAN single point, 6 runs (78 to 83 atoms): 8 to 14 s each on 16 vCPUs (AMD EPYC, Intel Xeon).", "HSE06 single point, 6 runs (78 to 83 atoms): 14 to 46 s each on 16 vCPUs (AMD EPYC, Intel Xeon)."]}